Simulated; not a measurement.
{"formula": "K4SnAs2F14", "space_group": "P-1", "property": "Bader charges", "method": {"name": "r²SCAN, with Bader's analysis of the density", "program": "our DFT code", "known_error": "In our tests on over 100 crystals, our DFT code's and VASP's mean charges of an element differed by 0.01 e in the median, and by about 0.3 e at most, in perchlorates, where our DFT code's match a calculation with all the electrons."}, "notes": ["Sites are numbered by element in the order of the structure's list, and are given only where an element's atoms differ by 0.05 e or more.", "A Bader charge is not an oxidation state: in a salt it's usually smaller, and in an alloy it also counts how the atoms share the space.", "Our own script averages the atoms' charges, and gives any maximum of the density on a bond between two like atoms of a non-metal or metalloid to those atoms.", "The values leave out spin–orbit coupling.", "The remaining notes are on the crystal's structure and ground state.", "The gap of a halide in r²SCAN is typically 25 to 35% too narrow, by our tests."], "values": {"mean_charges_e": {"K": 0.91, "Sn": 2.82, "As": 2.07, "F": -0.76}, "charges_of_unlike_sites_e": {"F1": -0.78, "F2": -0.72, "F3": -0.77, "F4": -0.76, "F5": -0.78, "F6": -0.77, "F7": -0.72}, "mean_basin_volumes_Å3": {"K": 18.9, "Sn": 9.3, "As": 16.0, "F": 15.4}}, "structure": {"cell": {"a": 6.732, "b": 7.258, "c": 7.588, "alpha": 92.51, "beta": 90.56, "gamma": 115}, "sites": [["K", "2i", 0.1542, 0.249, 0.5874], ["K", "2i", 0.2911, 0.5578, 0.1334], ["Sn", "1a", 0, 0, 0], ["As", "2i", 0.3623, 0.7867, 0.6716], ["F", "2i", 0.052, 0.7585, 0.0531], ["F", "2i", 0.0818, 0.6096, 0.6695], ["F", "2i", 0.1257, 0.127, 0.2345], ["F", "2i", 0.2644, 0.9219, 0.5061], ["F", "2i", 0.2888, 0.1335, 0.8913], ["F", "2i", 0.4023, 0.5752, 0.7972], ["F", "2i", 0.415, 0.6611, 0.483]], "relaxed_in": "r²SCAN", "starting_structure": "a guess, made by putting other elements into another crystal's structure, and relaxing or resizing it with learned potentials"}, "ground_state": {"method": "r²SCAN", "program": "our DFT code", "energy_above_hull_meV_per_atom": 0, "magnetic_order": "none"}, "run_times": {"this_property": ["Our DFT code, r²SCAN single point with Bader charges (21 atoms, 120 k-points): 21 s on 16 vCPUs (Intel Xeon)."]}}